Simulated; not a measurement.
{"formula": "RaBPO5", "space_group": "P3_221", "property": "Bader charges", "method": {"name": "r²SCAN, with Bader's analysis of the density", "program": "our DFT code", "known_error": "In our tests on over 100 crystals, our DFT code's and VASP's mean charges of an element differed by 0.01 e in the median, and by about 0.3 e at most, in perchlorates, where our DFT code's match a calculation with all the electrons."}, "notes": ["Sites are numbered by element in the order of the structure's list, and are given only where an element's atoms differ by 0.05 e or more.", "A Bader charge is not an oxidation state: in a salt it's usually smaller, and in an alloy it also counts how the atoms share the space.", "Our own script averages the atoms' charges, and gives any maximum of the density on a bond between two like atoms of a non-metal or metalloid to those atoms.", "The values leave out spin–orbit coupling.", "The remaining notes are on the crystal's structure and ground state.", "Nearly all the compounds of Ra from which the hull is built are copies of like elements' compounds, so a missing competing phase is likelier than usual.", "The gap in r²SCAN is typically 20 to 30% too narrow, by our tests."], "values": {"mean_charges_e": {"Ra": 1.74, "B": 2.45, "P": 3.87, "O": -1.61}, "charges_of_unlike_sites_e": {"O1": -1.65, "O2": -1.62, "O3": -1.58}, "mean_basin_volumes_Å3": {"Ra": 27.1, "B": 1.2, "P": 2.9, "O": 15.4}}, "structure": {"cell": {"a": 7.271, "c": 7.092}, "sites": [["Ra", "3a", 0.3961, 0, "2/3"], ["B", "3a", 0.91, 0, "2/3"], ["P", "3b", 0.3813, 0, "1/6"], ["O", "3b", 0.9609, 0, "1/6"], ["O", "6c", 0.1336, 0.3137, 0.9643], ["O", "6c", 0.1462, 0.5621, 0.7075]], "relaxed_in": "r²SCAN", "starting_structure": "a guess, made by putting other elements into another crystal's structure, with its cell estimated from like compounds, by learned potentials and a fit to DFT's volumes"}, "ground_state": {"method": "r²SCAN", "program": "our DFT code", "energy_above_hull_meV_per_atom": 0, "magnetic_order": "none"}, "run_times": {"this_property": ["Our DFT code, r²SCAN single point with Bader charges (24 atoms, 150 k-points): 56 s on 4 vCPUs (Intel Xeon)."]}}